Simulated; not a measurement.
{"material": "P31c Ge₃N₄(10-10) on I-42d CdSnP₂(110)", "family": "junctions of semiconductors and insulators", "design": {"substrate": "CdSnP2", "film": "Ge3N4", "fit": 1}, "method": "One abrupt interface between two stoichiometric slabs in vacuum, at 0 K, with the film strained to the substrate. Indices are on the axes of each space group's standard setting. Each crystal was relaxed beforehand in r²SCAN+rVV10 in VASP. The learned potential PET-MAD ranked its faces and endings, and with D3 chose the arrangement, and but for magnetic metals and some other magnets set the film's thinning and inner displacements and each slab's far face, which DFT holds as they are. r²SCAN+rVV10 in our DFT code (PAW, 480 eV, dipole correction) relaxed up to 6 Å on each side of the interface, and the same atoms of each slab alone, for up to three pairs of endings. The values are those of the pair with the highest work of separation less the cost of its two cuts, which is the potential's less what the bare slabs gain in DFT. Band edges are those of the unstrained bulk crystals in HSE06, plus any spin–orbit shift from r²SCAN in VASP, lined up by the atoms' potentials in each slab's middle, and followed to the interface along any field there.", "check_against_measurements": {"summary": "The valence offsets were compared with published measurements on 103 pairs, whatever face was measured, and the conduction offsets on 40, many of them derived from measured gaps. They were 0.91 and 0.93 eV off (root mean square). Half of the valence offsets were within 0.38 eV, but 19 missed by over 1 eV, and the worst by 3.9 eV. Sorted afterwards, those with a face that is said to be made neutral by a partly filled plane, or with a warning of a field, did no better than predicting no change, and those with a gap of over 6 eV were about 1.2 eV off. The work and the dipole are unchecked. About a fifth of the library was added after this comparison: most of its magnets, ordered alloys and semimetals, every crystal of over 24 atoms, and those with Pr, Nd or a noble gas.", "properties": {"valence offset": {"bar": "missed, with a mean error in a change of 0.92 eV, against a bar of 0.35 and 1.76 for predicting no change", "least_change_taken_as_resolved": "0.95 eV"}, "conduction offset": {"bar": "missed, with a mean error in a change of 0.70 eV, against a bar of 0.35 and 1.42 for predicting no change", "least_change_taken_as_resolved": "0.95 eV"}}}, "known_limit": "Our DFT code often warns that a k-mesh, which is shifted off Γ, lacks the crystal's symmetry. For 107 bulk crystals with that warning, the HSE06 gaps were within 0.1 eV of VASP's. Its effect on the slabs is untested.", "warnings": ["Only those faces of Ge₃N₄ that have small cells were tried, so it may have one of lower energy.", "Nothing tests how far the two crystals would react in time, or whether this interface could be grown. Other faces, endings or oxygen contents can give very different values."], "caution": "Some of these results are doubtful; see the notes after them.", "substrate": {"formula": "CdSnP2", "space_group": "I-42d", "lattice_lengths_A": [5.911, 5.911, 11.564], "face": "(110)", "cells_in_the_ending": 1, "outer_planes_before_relaxing": "CdSnP₂, CdSnP₂ at 2.1 Å", "on_the_relaxed_bare_face": "each element's outermost atom lies at a depth of 0.0 Å for P, 0.8 Å for Cd and 0.8 Å for Sn", "hse06_gap_eV": 1.2, "r2scan_rvv10_gap_without_spin_orbit_coupling_eV": 0.82, "spin_orbit_coupling_included": true, "bare_ionisation_energy_eV": 5.59, "bare_electron_affinity_eV": 4.39}, "film": {"formula": "Ge3N4", "space_group": "P31c", "lattice_lengths_A": [8.207, 8.207, 5.936], "face": "(10-10)", "cells_in_the_ending": 1, "outer_planes_before_relaxing": "Ge, GeN at 0.7 Å, N₄ at 1.3 Å, Ge at 1.8 Å (the cut goes through a plane of Ge₂, and leaves it partly filled, with Ge)", "on_the_relaxed_bare_face": "each element's outermost atom lies at a depth of 0.0 Å for Ge and 0.2 Å for N", "note": "The lattice lengths are the unstrained crystal's, and the bare levels the strained film's.", "hse06_gap_eV": 3.82, "r2scan_rvv10_gap_without_spin_orbit_coupling_eV": 2.77, "spin_orbit_coupling_included": true, "bare_ionisation_energy_eV": 6.6, "bare_electron_affinity_eV": 2.78}, "fit": "2 cells of Ge₃N₄(10-10) on 2 of CdSnP₂(110), with [1-210] along [1-10], in 96.7 Å² and 256 atoms; the film is strained by +1.9% and −2.6% in the plane and +0.2% along its normal", "values": {"valence_offset_eV": -1.5, "conduction_offset_eV": 1.13, "work_of_separation_J_per_m2": 2.08, "shortest_distance_across_A": 1.66, "interface_dipole_eV": -0.49, "alignment": "straddling (type I), with the lower conduction edge in CdSnP₂ and the higher valence edge in CdSnP₂"}, "standard_errors": {"valence_offset_eV": 0.05, "conduction_offset_eV": 0.05, "interface_dipole_eV": 0.05}, "definitions": {"valence_offset_eV": "The film's valence edge less the substrate's.", "conduction_offset_eV": "The film's conduction edge less the substrate's.", "work_of_separation_J_per_m2": "The energy to part the interface into two relaxed slabs, with the film still strained.", "shortest_distance_across_A": "The shortest distance between an atom of the substrate and one of the film.", "interface_dipole_eV": "How far joining raises the film's levels against the substrate's, from where a common vacuum level puts them.", "standard_errors": "Rough allowances for tied endings, a field in a slab, charge in r²SCAN's bands or a semimetal's gap on the k-mesh. They aren't statistical, and leave out the method's own error."}, "search": ["the learned potential PET-MAD, with D3's dispersion, relaxed 32 placings, and has a work of separation of 2.07 J/m² for this one", "CdSnP₂ ends, before relaxing and in one cell of its face, in CdSnP₂, CdSnP₂ at 2.1 Å", "Ge₃N₄ ends, before relaxing and in one cell of its face, in Ge, GeN at 0.7 Å, N₄ at 1.3 Å, Ge at 1.8 Å (the cut goes through a plane of Ge₂, and leaves it partly filled, with Ge)"], "other_endings": [], "bonding": "shortest distance across 1.66 Å (N–P, the film's atom first); contacts within 1.17 times their covalent radii and 0.7 Å of both atoms' shortest: N–P 4.1 per nm² at 1.66–1.72 Å, Ge–P 2.1 per nm² at 2.29–2.33 Å, Ge–Cd 1.0 per nm² at 2.56 Å, Ge–Sn 1.0 per nm² at 2.66 Å", "structure": {"cell_A": [[4.898, 6.775, 0.0], [-9.371, 6.775, 0.0], [0.0, 0.0, 57.6]], "symbols": "P Cd Sn P P Cd Sn P P Cd Sn P P Cd Sn P P Cd Sn P P Cd Sn P P Cd Sn P P Cd Sn P P Cd Sn P P Cd Sn P P Cd Sn P P Cd Sn P P Cd Sn P P Cd Sn P P Cd Sn P P Cd Sn P P Cd Sn P P Cd Sn P P Cd Sn P P Cd Sn P P Cd Sn P P Cd Sn P Ge Ge N N N N N Ge Ge Ge Ge N N N N N N Ge Ge Ge Ge N N N N N Ge Ge Ge Ge N N N N N Ge Ge Ge Ge N N N N N N Ge Ge Ge Ge N N N N N Ge Ge Ge Ge N N N N N Ge Ge Ge Ge N N N N N N Ge Ge Ge Ge N N N N N Ge Ge Ge Ge N N N N N Ge Ge Ge Ge N N N N N N Ge Ge Ge Ge N N N N N Ge Ge Ge Ge N N N N N Ge Ge Ge Ge N N N N N N Ge Ge Ge Ge N N N N N Ge Ge Ge Ge N N N N N Ge Ge Ge Ge N N N N N N Ge Ge Ge Ge N N N N N Ge Ge", "substrate_atoms": 88, "positions_from_the_learned_potential_A": [[2.39, 6.08, 6.98], [2.16, 3.69, 7.75], [4.49, 6.94, 7.78], [-0.14, 2.6, 7.25], [-1.05, 5.94, 9.4], [-5.75, 6.76, 9.29], [-1.15, 3.43, 9.41], [-5.75, 9.33, 9.49], [0.04, 2.58, 11.48], [-0.01, 0.01, 11.55], [2.43, 3.39, 11.54], [2.46, 5.91, 11.52], [-5.77, 9.29, 13.57], [-1.12, 3.39, 13.61], [-5.8, 6.78, 13.61], [-1.05, 5.95, 13.64], [2.52, 5.95, 15.66], [2.45, 3.39, 15.7], [0.0, 0.0, 15.7], [0.03, 2.51, 15.73], [-1.08, 5.9, 17.75], [1.33, 6.78, 17.79], [-1.12, 3.39, 17.79], [-5.73, 9.34, 17.82], [0.07, 2.57, 19.84], [0.0, 0.0, 19.88], [2.45, 3.39, 19.88], [2.48, 5.9, 19.91], [-5.77, 9.29, 21.93], [-1.12, 3.39, 21.97], [-5.8, 6.78, 21.97], [-1.05, 5.95, 22.0], [2.54, 5.93, 24.0], [2.37, 3.37, 23.97], [-4.44, 13.49, 24.13], [-0.03, 2.49, 24.14], [-1.0, 6.01, 25.96], [1.45, 6.79, 26.14], [-1.25, 3.5, 26.13], [-5.74, 9.37, 26.01], [0.39, 2.79, 27.97], [-0.1, 0.09, 28.28], [2.49, 4.25, 27.52], [2.99, 7.83, 29.95], [-4.75, 6.08, 6.98], [-4.97, 3.69, 7.75], [-2.65, 6.94, 7.78], [-2.37, 9.37, 7.25], [-8.19, 5.94, 9.4], [1.39, 6.76, 9.29], [-3.39, 10.2, 9.41], [-3.51, 2.55, 9.49], [-2.2, 9.36, 11.48], [-2.25, 6.79, 11.55], [0.19, 10.16, 11.54], [-4.67, 5.91, 11.52], [1.36, 9.29, 13.57], [-3.35, 10.16, 13.61], [1.33, 6.78, 13.61], [-8.18, 5.95, 13.64], [-4.61, 5.95, 15.66], [-4.69, 3.39, 15.7], [-2.24, 6.78, 15.7], [-2.2, 9.29, 15.73], [-3.32, 12.68, 17.75], [-5.8, 6.78, 17.79], [-3.35, 10.16, 17.79], [-3.49, 2.57, 17.82], [-2.16, 9.34, 19.84], [-2.24, 6.78, 19.88], [-4.69, 3.39, 19.88], [-4.65, 5.9, 19.91], [1.36, 9.29, 21.93], [-3.35, 10.16, 21.97], [1.33, 6.78, 21.97], [-8.18, 5.95, 22.0], [-4.65, 5.98, 24.07], [-4.66, 3.38, 24.12], [-2.27, 6.86, 23.98], [-2.2, 9.37, 24.07], [-3.4, 12.52, 26.28], [-5.97, 6.83, 26.2], [-3.29, 9.9, 26.32], [1.32, 9.36, 26.39], [-1.64, 11.19, 29.98], [-2.24, 7.53, 27.59], [-4.16, 3.57, 28.77], [-4.35, 6.08, 28.01], [-3.7, 8.32, 50.62], [-7.17, 8.66, 49.8], [2.23, 3.62, 50.37], [-5.31, 8.27, 49.9], [-8.51, 7.64, 50.16], [2.16, 6.19, 49.97], [-4.42, 11.78, 49.56], [3.23, 4.8, 49.29], [-3.25, 10.69, 48.71], [-5.12, 8.21, 48.0], [-8.61, 6.56, 48.75], [-7.3, 5.37, 48.01], [-6.91, 8.44, 47.87], [2.88, 4.51, 47.5], [-4.08, 9.59, 47.47], [0.14, 3.23, 47.45], [4.52, 7.02, 47.32], [-5.78, 5.32, 46.99], [1.89, 3.09, 46.91], [3.75, 5.65, 46.36], [-3.9, 9.84, 45.69], [2.54, 6.46, 45.28], [-4.53, 11.48, 45.25], [-5.92, 5.73, 45.16], [1.74, 3.11, 45.09], [-4.95, 8.65, 44.76], [-4.64, 6.87, 44.48], [-1.56, 11.12, 44.08], [-6.35, 9.43, 43.87], [-4.53, 11.95, 43.47], [4.53, 6.95, 43.18], [-2.84, 11.58, 42.86], [-5.81, 10.81, 42.78], [0.05, 3.01, 42.7], [-6.94, 8.15, 42.67], [0.67, 1.36, 42.22], [-5.72, 7.34, 41.58], [-2.67, 11.54, 41.03], [-5.62, 10.39, 41.0], [-4.86, 8.74, 40.74], [-4.4, 11.65, 40.43], [0.46, 1.11, 40.41], [-6.57, 6.19, 40.41], [2.63, 6.57, 40.39], [2.17, 3.66, 40.08], [-3.28, 8.7, 39.82], [4.36, 6.46, 39.79], [1.31, 2.25, 39.24], [-6.36, 6.44, 38.6], [0.09, 3.07, 38.16], [-6.98, 8.09, 38.13], [-3.47, 9.12, 38.04], [4.19, 6.5, 37.97], [-2.5, 12.03, 37.64], [-2.19, 10.25, 37.36], [-4.01, 7.73, 36.96], [-3.9, 12.82, 36.74], [-6.98, 8.56, 36.34], [2.08, 3.57, 36.06], [-5.29, 8.2, 35.73], [-8.26, 7.42, 35.66], [2.5, 6.4, 35.57], [-4.49, 11.54, 35.55], [3.12, 4.75, 35.11], [-3.28, 10.7, 34.47], [-5.14, 8.14, 33.92], [-8.06, 6.98, 33.88], [-7.33, 5.32, 33.59], [-6.85, 8.25, 33.29], [2.9, 4.5, 33.31], [-4.11, 9.54, 33.29], [0.15, 3.14, 33.32], [-0.24, 0.22, 32.91], [-5.71, 5.26, 32.74], [1.88, 3.09, 32.71], [3.76, 5.61, 32.08], [-3.93, 9.8, 31.49], [2.55, 6.65, 31.09], [-4.85, 11.27, 30.85], [-5.85, 5.63, 30.9], [1.73, 3.22, 30.9], [-4.95, 8.68, 30.43], [-4.6, 6.89, 30.11], [-6.08, 10.12, 29.89], [0.99, 4.93, 50.62], [-2.49, 5.27, 49.8], [-2.45, 7.01, 50.37], [-0.63, 4.88, 49.9], [-3.83, 4.25, 50.16], [-2.52, 9.57, 49.97], [0.26, 8.39, 49.56], [-1.46, 8.19, 49.29], [1.44, 7.3, 48.71], [-0.43, 4.82, 48.0], [-3.93, 3.18, 48.75], [-2.61, 1.98, 48.01], [-2.22, 5.05, 47.87], [-1.8, 7.9, 47.5], [0.6, 6.2, 47.47], [-4.54, 6.61, 47.45], [-0.17, 10.4, 47.32], [-1.1, 1.93, 46.99], [-2.8, 6.48, 46.91], [-0.93, 9.04, 46.36], [0.79, 6.45, 45.69], [-2.15, 9.85, 45.28], [0.16, 8.09, 45.25], [-1.23, 2.34, 45.16], [-2.94, 6.5, 45.09], [-0.26, 5.26, 44.76], [0.05, 3.48, 44.48], [3.13, 7.73, 44.08], [-1.66, 6.04, 43.87], [0.15, 8.56, 43.47], [-0.16, 10.34, 43.18], [1.85, 8.2, 42.86], [-1.12, 7.42, 42.78], [-4.63, 6.4, 42.7], [-2.26, 4.77, 42.67], [-4.02, 4.74, 42.22], [-1.03, 3.95, 41.58], [2.02, 8.15, 41.03], [-0.94, 7.0, 41.0], [-0.18, 5.35, 40.74], [0.29, 8.26, 40.43], [-4.23, 4.49, 40.41], [-1.88, 2.8, 40.41], [-2.05, 9.96, 40.39], [-2.52, 7.04, 40.08], [1.4, 5.31, 39.82], [-0.33, 9.85, 39.79], [-3.37, 5.64, 39.24], [-1.67, 3.05, 38.6], [-4.6, 6.46, 38.16], [-2.29, 4.7, 38.13], [1.22, 5.73, 38.04], [-0.49, 9.89, 37.97], [2.19, 8.65, 37.64], [2.5, 6.87, 37.36], [0.68, 4.35, 36.96], [0.79, 9.43, 36.74], [-2.29, 5.17, 36.34], [-2.61, 6.95, 36.06], [-0.6, 4.81, 35.73], [-3.57, 4.04, 35.66], [-2.18, 9.79, 35.57], [0.19, 8.15, 35.55], [-1.57, 8.13, 35.12], [1.41, 7.32, 34.47], [-0.45, 4.75, 33.92], [-3.37, 3.6, 33.89], [-2.64, 1.93, 33.58], [-2.17, 4.87, 33.3], [-1.79, 7.89, 33.33], [0.59, 6.15, 33.31], [-4.53, 6.52, 33.35], [-4.93, 3.61, 32.93], [-1.03, 1.88, 32.71], [-2.81, 6.48, 32.72], [-0.93, 8.99, 32.13], [0.76, 6.43, 31.51], [-2.13, 10.04, 31.12], [-0.17, 7.88, 30.92], [-1.13, 2.24, 30.88], [-2.95, 6.63, 30.92], [-0.27, 5.3, 30.47], [0.06, 3.53, 30.15], [-1.38, 6.78, 29.88]], "relaxed_positions_A": [[2.39, 6.08, 6.98], [2.16, 3.69, 7.75], [4.49, 6.94, 7.78], [-0.14, 2.6, 7.25], [-1.05, 5.94, 9.4], [-5.75, 6.76, 9.29], [-1.15, 3.43, 9.41], [-5.75, 9.33, 9.49], [0.04, 2.58, 11.48], [-0.01, 0.01, 11.55], [2.43, 3.39, 11.54], [2.46, 5.91, 11.52], [-5.77, 9.29, 13.57], [-1.12, 3.39, 13.61], [-5.8, 6.78, 13.61], [-1.05, 5.95, 13.64], [2.52, 5.95, 15.66], [2.45, 3.39, 15.7], [0.0, 0.0, 15.7], [0.03, 2.51, 15.73], [-1.08, 5.9, 17.75], [1.33, 6.78, 17.79], [-1.12, 3.39, 17.79], [-5.73, 9.34, 17.82], [0.07, 2.57, 19.84], [0.0, 0.0, 19.88], [2.45, 3.39, 19.88], [2.48, 5.9, 19.91], [-5.77, 9.29, 21.93], [-1.12, 3.39, 21.97], [-5.8, 6.78, 21.97], [-1.05, 5.95, 22.0], [2.56, 5.93, 24.0], [2.41, 3.37, 23.99], [-4.43, 13.51, 24.13], [-0.01, 2.51, 24.15], [-1.01, 6.03, 25.98], [1.45, 6.77, 26.13], [-1.21, 3.52, 26.15], [-5.72, 9.4, 26.07], [0.4, 2.78, 27.98], [-0.25, 0.09, 28.23], [2.48, 4.31, 27.56], [2.93, 7.87, 29.96], [-4.75, 6.08, 6.98], [-4.97, 3.69, 7.75], [-2.65, 6.94, 7.78], [-2.37, 9.37, 7.25], [-8.19, 5.94, 9.4], [1.39, 6.76, 9.29], [-3.39, 10.2, 9.41], [-3.51, 2.55, 9.49], [-2.2, 9.36, 11.48], [-2.25, 6.79, 11.55], [0.19, 10.16, 11.54], [-4.67, 5.91, 11.52], [1.36, 9.29, 13.57], [-3.35, 10.16, 13.61], [1.33, 6.78, 13.61], [-8.18, 5.95, 13.64], [-4.61, 5.95, 15.66], [-4.69, 3.39, 15.7], [-2.24, 6.78, 15.7], [-2.2, 9.29, 15.73], [-3.32, 12.68, 17.75], [-5.8, 6.78, 17.79], [-3.35, 10.16, 17.79], [-3.49, 2.57, 17.82], [-2.16, 9.34, 19.84], [-2.24, 6.78, 19.88], [-4.69, 3.39, 19.88], [-4.65, 5.9, 19.91], [1.36, 9.29, 21.93], [-3.35, 10.16, 21.97], [1.33, 6.78, 21.97], [-8.18, 5.95, 22.0], [-4.64, 6.0, 24.08], [-4.67, 3.41, 24.09], [-2.26, 6.87, 23.98], [-2.19, 9.38, 24.07], [-3.39, 12.55, 26.3], [-5.97, 6.88, 26.2], [-3.26, 9.93, 26.32], [1.36, 9.33, 26.32], [-1.74, 11.21, 30.05], [-2.23, 7.58, 27.62], [-4.4, 3.47, 28.58], [-4.34, 6.03, 28.02], [-3.71, 8.31, 50.66], [-7.19, 8.66, 49.84], [2.22, 3.62, 50.41], [-5.32, 8.27, 49.94], [-8.53, 7.63, 50.2], [2.15, 6.18, 50.01], [-4.44, 11.77, 49.6], [3.21, 4.8, 49.33], [-3.26, 10.68, 48.75], [-5.13, 8.2, 48.04], [-8.63, 6.56, 48.79], [-7.31, 5.37, 48.05], [-6.92, 8.43, 47.91], [2.87, 4.51, 47.54], [-4.09, 9.58, 47.51], [0.13, 3.22, 47.49], [4.5, 7.01, 47.36], [-5.79, 5.31, 47.03], [1.88, 3.09, 46.95], [3.74, 5.64, 46.41], [-3.91, 9.83, 45.73], [2.52, 6.46, 45.32], [-4.54, 11.48, 45.29], [-5.93, 5.73, 45.2], [1.73, 3.11, 45.13], [-4.96, 8.64, 44.8], [-4.65, 6.86, 44.52], [-1.57, 11.12, 44.12], [-6.36, 9.42, 43.91], [-4.54, 11.94, 43.51], [4.51, 6.95, 43.23], [-2.85, 11.58, 42.9], [-5.82, 10.81, 42.82], [0.04, 3.01, 42.74], [-6.96, 8.15, 42.71], [0.66, 1.35, 42.27], [-5.73, 7.33, 41.62], [-2.68, 11.54, 41.07], [-5.64, 10.39, 41.04], [-4.88, 8.73, 40.78], [-4.41, 11.65, 40.48], [0.45, 1.1, 40.45], [-6.58, 6.18, 40.45], [2.62, 6.57, 40.43], [2.15, 3.65, 40.12], [-3.29, 8.69, 39.86], [4.35, 6.45, 39.83], [1.3, 2.25, 39.28], [-6.37, 6.43, 38.64], [0.07, 3.07, 38.2], [-6.99, 8.09, 38.17], [-3.48, 9.11, 38.08], [4.18, 6.5, 38.01], [-2.51, 12.03, 37.68], [-2.2, 10.25, 37.4], [-4.02, 7.73, 37.0], [-3.91, 12.81, 36.78], [-6.99, 8.55, 36.39], [2.07, 3.56, 36.1], [-5.3, 8.19, 35.78], [-8.27, 7.42, 35.7], [2.49, 6.4, 35.61], [-4.51, 11.54, 35.59], [3.1, 4.74, 35.14], [-3.3, 10.69, 34.5], [-5.15, 8.13, 33.96], [-8.09, 6.99, 33.92], [-7.35, 5.32, 33.62], [-6.87, 8.25, 33.33], [2.91, 4.49, 33.33], [-4.11, 9.52, 33.33], [0.14, 3.14, 33.35], [-0.26, 0.22, 32.93], [-5.73, 5.26, 32.79], [1.87, 3.09, 32.73], [3.74, 5.61, 32.09], [-3.96, 9.77, 31.52], [2.52, 6.66, 31.12], [-4.86, 11.25, 30.89], [-5.86, 5.6, 30.95], [1.72, 3.24, 30.92], [-4.99, 8.66, 30.46], [-4.62, 6.86, 30.13], [-6.1, 10.12, 29.9], [0.97, 4.92, 50.66], [-2.5, 5.27, 49.84], [-2.47, 7.01, 50.41], [-0.64, 4.88, 49.94], [-3.84, 4.25, 50.2], [-2.53, 9.57, 50.01], [0.25, 8.38, 49.6], [-1.47, 8.18, 49.33], [1.42, 7.3, 48.75], [-0.45, 4.82, 48.04], [-3.94, 3.17, 48.79], [-2.63, 1.98, 48.05], [-2.24, 5.05, 47.91], [-1.82, 7.9, 47.54], [0.59, 6.2, 47.51], [-4.55, 6.61, 47.49], [-0.18, 10.4, 47.36], [-1.11, 1.92, 47.03], [-2.81, 6.48, 46.95], [-0.95, 9.03, 46.41], [0.77, 6.45, 45.73], [-2.16, 9.84, 45.32], [0.14, 8.09, 45.29], [-1.24, 2.34, 45.2], [-2.96, 6.5, 45.13], [-0.28, 5.26, 44.8], [0.04, 3.47, 44.52], [3.11, 7.73, 44.12], [-1.68, 6.04, 43.91], [0.14, 8.55, 43.51], [-0.17, 10.34, 43.23], [1.84, 8.19, 42.9], [-1.14, 7.42, 42.82], [-4.65, 6.4, 42.74], [-2.27, 4.76, 42.71], [-4.03, 4.74, 42.27], [-1.04, 3.94, 41.62], [2.0, 8.15, 41.07], [-0.95, 7.0, 41.04], [-0.19, 5.35, 40.78], [0.28, 8.26, 40.48], [-4.24, 4.49, 40.45], [-1.9, 2.8, 40.45], [-2.07, 9.95, 40.43], [-2.53, 7.04, 40.12], [1.39, 5.3, 39.86], [-0.34, 9.84, 39.83], [-3.39, 5.64, 39.28], [-1.69, 3.04, 38.64], [-4.61, 6.46, 38.2], [-2.31, 4.7, 38.17], [1.21, 5.73, 38.08], [-0.51, 9.88, 38.01], [2.17, 8.64, 37.68], [2.49, 6.86, 37.4], [0.66, 4.34, 37.0], [0.77, 9.42, 36.78], [-2.31, 5.17, 36.39], [-2.62, 6.95, 36.1], [-0.61, 4.8, 35.78], [-3.58, 4.03, 35.7], [-2.2, 9.78, 35.61], [0.18, 8.15, 35.59], [-1.58, 8.13, 35.16], [1.4, 7.32, 34.5], [-0.46, 4.74, 33.95], [-3.38, 3.59, 33.92], [-2.65, 1.93, 33.61], [-2.18, 4.87, 33.34], [-1.79, 7.88, 33.37], [0.59, 6.13, 33.35], [-4.54, 6.52, 33.39], [-4.94, 3.61, 32.97], [-1.04, 1.88, 32.72], [-2.82, 6.47, 32.75], [-0.94, 8.99, 32.16], [0.74, 6.42, 31.54], [-2.16, 10.03, 31.18], [-0.19, 7.88, 30.95], [-1.15, 2.26, 30.91], [-2.97, 6.64, 30.95], [-0.3, 5.3, 30.51], [0.04, 3.53, 30.16], [-1.4, 6.78, 29.91]], "largest_force_eV_per_A": 0.061}, "notes_on_the_results": {"warnings": ["The slab of Ge₃N₄ carries a field, by which its levels are put 0.33 eV lower at the interface than in its middle. The values are less sure for that.", "Alone, the slab of Ge₃N₄ has states deep in its gap, as a face that isn't fully reconstructed does. Its bare levels, the dipole and the work may therefore be far from a real surface's, and so may the line-up where the crystals hardly bond.", "The joined cell has rearranged, moving an atom of P in CdSnP₂ by 2.7 Å, and another search could end elsewhere.", "The crystals have begun to react or mix, and the values include that. These atoms have lost at least half of their shortest bonds to their own crystal, and are bonded to the other: 2 P of CdSnP₂ (from Cd to N)."]}, "run_times": ["structure search with the learned potential PET-MAD and D3 (256 atoms): 1,021 s on 16 vCPUs (AMD EPYC).", "r²SCAN+rVV10 potentials and edges of a bulk crystal in our DFT code, 2 runs (8 to 28 atoms): 12 to 26 s each on 16 vCPUs (AMD EPYC).", "HSE06 band edges of a bulk crystal in our DFT code (8 atoms): 9 s on 16 vCPUs (AMD EPYC).", "HSE06 band edges of a bulk crystal in our DFT code (28 atoms): 16 s on 60 vCPUs (AMD EPYC).", "r²SCAN+rVV10 relaxation of a slab in our DFT code, 3 runs (88 to 256 atoms): 85 to 1,444 s each on 16 vCPUs (AMD EPYC, Intel Xeon).", "r²SCAN+rVV10 single point of a slab in our DFT code (256 atoms): 372 s on 60 vCPUs (Intel Xeon).", "r²SCAN+rVV10 single point of a slab in our DFT code, 2 runs (88 to 168 atoms): 62 to 223 s each on 16 vCPUs (AMD EPYC, Intel Xeon)."]}